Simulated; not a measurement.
{"material": "Pm-3n Mo₃Si(110) on Pnma P₂O₅(100)", "family": "metals on semiconductors and insulators", "design": {"substrate": "P2O5", "film": "Mo3Si", "fit": 1}, "method": "One abrupt interface between two stoichiometric slabs in vacuum, at 0 K, with the film strained to the substrate. Indices are on the axes of each space group's standard setting. Each crystal was relaxed beforehand in r²SCAN+rVV10 in VASP. The learned potential PET-MAD ranked its faces and endings, and with D3 chose the arrangement, and but for magnetic metals and some other magnets set the film's thinning and inner displacements and each slab's far face, which DFT holds as they are. r²SCAN+rVV10 in our DFT code (PAW, 480 eV, dipole correction) relaxed up to 6 Å on each side of the interface, and the same atoms of each slab alone, for up to three pairs of endings. The values are those of the pair with the highest work of separation less the cost of its two cuts, which is the potential's less what the bare slabs gain in DFT. Band edges are those of the unstrained bulk crystals in HSE06, plus any spin–orbit shift from r²SCAN in VASP, lined up by the atoms' potentials in each slab's middle, and followed to the interface along any field there.", "check_against_measurements": {"summary": "The barriers were compared with published measurements on 249 pairs, whatever face was measured and with a pair's two barriers related by its measured gap, and were 0.45 eV off for electrons and 0.53 for holes (root mean square), with the largest misses on wide gaps. Their differences between two substrates under one metal beat predicting none, though for electrons only narrowly without the gaps of over 5 eV, but those between two metals on one substrate didn't: they were 0.44 eV off against 0.38, though 70% of those measured at 0.2 eV or more had the right sign. The works were compared with those of 62 pairs, mostly from liquid drops on ceramics or glass and then raised by 28% (the median by which the solid metals' calculated surface energies exceed their liquids' measured surface tensions), and were 0.76 J/m² too high on average, most of all on nitrides, SiC and diamond, and their differences were worse than predicting none (1.04 against 0.54 J/m²). The dipole is unchecked. Where two metals' barriers were calculated to differ by 0.65 eV or more, the measured difference was typically a third of that, so a ranking of metals is the calculation's, and may not hold in real contacts. The 25 electron barriers that were calculated at 0.6 eV or less, with 1.5 eV or more for holes, were 0.5 eV too low on average. About a fifth of the library was added after this comparison: most of its magnets, ordered alloys and semimetals, every crystal of over 24 atoms, and those with Pr, Nd or a noble gas. Eleven electron barriers with those metals, seven of them Cr's, were then 0.77 eV off, or 0.43 without Cr on BN, which was 2.2 eV too low. Three more were stopped unfinished.", "properties": {"electron barrier": {"bar": "missed, with an error in a change of substrate of 0.63 eV, against a bar of 0.40 and 1.31 for predicting no change", "least_change_taken_as_resolved": "0.65 eV"}, "hole barrier": {"bar": "missed, with an error in a change of substrate of 0.80 eV, against a bar of 0.40 and 1.71 for predicting no change", "least_change_taken_as_resolved": "0.8 eV"}}, "failed": {"a barrier's change between two metals on one substrate": "an error of 0.44 eV, against a bar of 0.40 and 0.38 for predicting no change", "work of separation": "an error in a change of 1.04 J/m², against a bar of 0.45 and 0.54 for predicting no change"}}, "known_limit": "Against measurements of liquid metals on crystals with a gap, this method's works of separation did worse than predicting no change. They are those of ideal, clean faces, and can be many times the measured ones, above all on diamond, SiC and nitrides.", "warnings": ["Only those faces of P₂O₅ that have small cells were tried, so it may have one of lower energy.", "Nothing tests how far the two crystals would react in time, or whether this interface could be grown. Other faces, endings or oxygen contents can give very different values."], "caution": "Some of these results are doubtful; see the notes after them.", "substrate": {"formula": "P2O5", "space_group": "Pnma", "lattice_lengths_A": [9.046, 4.888, 7.095], "face": "(100)", "cells_in_the_ending": 1, "outer_planes_before_relaxing": "O, P at 1.4 Å, O₃ at 1.7 Å, PO at 2.6 Å", "on_the_relaxed_bare_face": "each element's outermost atom lies at a depth of 0.0 Å for O and 1.3 Å for P", "hse06_gap_eV": 7.61, "r2scan_rvv10_gap_without_spin_orbit_coupling_eV": 6.35, "spin_orbit_coupling_included": false, "bare_ionisation_energy_eV": 10.9, "bare_electron_affinity_eV": 3.3}, "film": {"formula": "Mo3Si", "space_group": "Pm-3n", "lattice_lengths_A": [4.884, 4.884, 4.884], "face": "(110)", "cells_in_the_ending": 1, "outer_planes_before_relaxing": "Mo₂, Mo₂ at 0.9 Å, Mo₂ at 1.7 Å, Si₂ at 2.6 Å", "on_the_relaxed_bare_face": "each element's outermost atom lies at a depth of 0.0 Å for Mo and 2.5 Å for Si", "note": "The lattice lengths are the unstrained crystal's, and the bare levels the strained film's.", "bare_work_function_eV": 3.95}, "fit": "1 cell of Mo₃Si(110) on 1 of P₂O₅(100), with [001] along [010], in 34.7 Å² and 88 atoms; the film is strained by +2.7% and +0.1% in the plane and −0.9% along its normal", "values": {"electron_barrier_eV": 3.47, "hole_barrier_eV": 4.14, "work_of_separation_J_per_m2": 1.72, "shortest_distance_across_A": 2.14, "interface_dipole_eV": -2.81}, "standard_errors": {}, "definitions": {"electron_barrier_eV": "The substrate's conduction edge less the Fermi level.", "hole_barrier_eV": "The Fermi level less the substrate's valence edge.", "work_of_separation_J_per_m2": "The energy to part the interface into two relaxed slabs, with the film still strained.", "shortest_distance_across_A": "The shortest distance between an atom of the substrate and one of the film.", "interface_dipole_eV": "How far joining raises the film's levels against the substrate's, from where a common vacuum level puts them."}, "search": ["the learned potential PET-MAD, with D3's dispersion, relaxed 32 placings of 3 pairs of endings, and has a work of separation of 1.73 J/m² for this one", "P₂O₅ ends, before relaxing and in one cell of its face, in O, P at 1.4 Å, O₃ at 1.7 Å, PO at 2.6 Å", "Mo₃Si ends, before relaxing and in one cell of its face, in Mo₂, Mo₂ at 0.9 Å, Mo₂ at 1.7 Å, Si₂ at 2.6 Å"], "other_endings": ["in the same DFT with Mo₃Si ending in Si, Mo₂ at 0.9 Å, Mo₂ at 1.7 Å, Mo₂ at 2.6 Å (the cut goes through a plane of Si₂, and leaves it partly filled, with Si), which ranks 1.24 J/m² behind: electron barrier 0.63 eV, hole barrier 6.97 eV, dipole +0.70 eV and work of separation 0.44 J/m², with a bare work function of 4.63 eV for Mo₃Si and Mo–O nearest across (its joined cell's furthest atom, of Si, moved 0.28 Å)", "in the same DFT with Mo₃Si ending in Si₂, Mo₂ at 0.9 Å, Mo₂ at 1.7 Å, Mo₂ at 2.6 Å, which ranks 1.44 J/m² behind: electron barrier 0.70 eV, hole barrier 6.91 eV, dipole +0.72 eV and work of separation 0.31 J/m², with a bare work function of 4.71 eV for Mo₃Si and Mo–O nearest across (its joined cell's furthest atom, of Si, moved 0.34 Å)"], "bonding": "shortest distance across 2.14 Å (Mo–O, the film's atom first); contacts within 1.17 times their covalent radii and 0.7 Å of both atoms' shortest: Mo–O 14.4 per nm² at 2.14–2.34 Å, Mo–P 5.8 per nm² at 2.43–3.04 Å", "structure": {"cell_A": [[4.888, 0.0, 0.0], [0.0, 7.095, 0.0], [0.0, 0.0, 46.08]], "symbols": "O P O O O O P P O O O O P O O P O O O O P P O O O O P O O P O O O O P P O O O O P O O P O O O O P P O O O O P O Si Si Mo Mo Mo Mo Mo Mo Si Si Mo Mo Mo Mo Mo Mo Si Si Mo Mo Mo Mo Mo Mo Si Si Mo Mo Mo Mo Mo Mo", "substrate_atoms": 56, "positions_from_the_learned_potential_A": [[3.65, 6.56, 7.03], [3.67, 5.93, 8.32], [0.01, 4.97, 8.61], [2.45, 4.96, 8.62], [3.67, 2.23, 8.73], [3.67, 6.87, 9.61], [1.22, 4.91, 9.61], [3.66, 1.34, 9.87], [1.22, 3.37, 9.96], [1.22, 5.88, 10.69], [0.01, 1.43, 10.86], [2.43, 1.43, 10.86], [1.22, 2.37, 11.17], [3.67, 4.16, 11.52], [1.22, 2.89, 12.53], [3.67, 4.65, 12.89], [4.88, 5.58, 13.24], [2.45, 5.58, 13.24], [3.67, 1.13, 13.32], [3.67, 3.62, 14.07], [1.22, 5.63, 14.22], [3.67, 2.08, 14.41], [1.22, 0.07, 14.55], [1.22, 4.67, 15.3], [0.01, 2.03, 15.39], [2.44, 2.03, 15.39], [1.22, 1.11, 15.73], [3.67, 6.48, 16.05], [1.22, 0.62, 17.1], [3.67, 5.99, 17.42], [4.88, 5.06, 17.76], [2.45, 5.06, 17.76], [3.67, 2.42, 17.85], [3.67, 7.03, 18.6], [1.22, 5.02, 18.74], [3.67, 1.47, 18.93], [1.22, 3.48, 19.08], [1.22, 5.97, 19.83], [0.01, 1.51, 19.91], [2.44, 1.51, 19.91], [1.22, 2.45, 20.25], [3.55, 4.23, 20.6], [1.2, 2.94, 21.62], [3.72, 4.71, 21.96], [0.17, 5.5, 22.17], [2.59, 5.72, 22.48], [3.43, 1.22, 23.03], [3.82, 3.74, 23.17], [1.25, 5.64, 23.3], [3.89, 2.33, 23.84], [0.86, 7.06, 23.74], [1.29, 4.68, 24.42], [0.55, 2.18, 24.37], [3.13, 2.68, 25.16], [0.76, 0.72, 25.23], [2.22, 0.27, 25.64], [3.8, 4.47, 39.05], [1.35, 0.74, 39.05], [1.35, 5.16, 38.46], [3.79, 0.05, 38.46], [0.13, 2.6, 37.56], [2.57, 2.6, 37.56], [1.35, 6.94, 36.69], [3.79, 5.36, 36.69], [3.79, 0.84, 35.89], [1.35, 4.37, 35.89], [1.35, 1.72, 35.03], [3.79, 3.49, 35.03], [0.12, 6.15, 34.17], [2.57, 6.15, 34.17], [1.35, 3.49, 33.32], [3.79, 1.71, 33.32], [3.79, 4.38, 32.46], [1.35, 0.83, 32.46], [1.34, 5.27, 31.61], [3.79, 7.02, 31.62], [0.13, 2.6, 30.76], [2.57, 2.61, 30.75], [1.34, 7.05, 29.91], [3.8, 5.23, 29.93], [3.75, 0.85, 29.12], [1.37, 4.32, 29.06], [1.29, 1.83, 28.15], [3.8, 3.46, 28.13], [0.07, 6.09, 27.62], [2.48, 6.11, 27.44], [1.76, 3.76, 26.48], [3.81, 1.34, 26.65]], "relaxed_positions_A": [[3.65, 6.56, 7.03], [3.67, 5.93, 8.32], [0.01, 4.97, 8.61], [2.45, 4.96, 8.62], [3.67, 2.23, 8.73], [3.67, 6.87, 9.61], [1.22, 4.91, 9.61], [3.66, 1.34, 9.87], [1.22, 3.37, 9.96], [1.22, 5.88, 10.69], [0.01, 1.43, 10.86], [2.43, 1.43, 10.86], [1.22, 2.37, 11.17], [3.67, 4.16, 11.52], [1.22, 2.89, 12.53], [3.67, 4.65, 12.89], [4.88, 5.58, 13.24], [2.45, 5.58, 13.24], [3.67, 1.13, 13.32], [3.67, 3.62, 14.07], [1.22, 5.63, 14.22], [3.67, 2.08, 14.41], [1.22, 0.07, 14.55], [1.22, 4.67, 15.3], [0.01, 2.03, 15.39], [2.44, 2.03, 15.39], [1.22, 1.11, 15.73], [3.67, 6.48, 16.05], [1.22, 0.62, 17.1], [3.67, 5.99, 17.42], [4.88, 5.06, 17.76], [2.45, 5.06, 17.76], [3.67, 2.42, 17.85], [3.67, 7.03, 18.6], [1.22, 5.02, 18.74], [3.67, 1.47, 18.93], [1.22, 3.48, 19.08], [1.22, 5.97, 19.83], [0.01, 1.51, 19.91], [2.44, 1.51, 19.91], [1.22, 2.45, 20.26], [3.55, 4.23, 20.61], [1.2, 2.94, 21.62], [3.73, 4.7, 21.98], [0.2, 5.46, 22.17], [2.6, 5.72, 22.5], [3.43, 1.24, 22.97], [3.82, 3.74, 23.18], [1.26, 5.62, 23.33], [3.9, 2.31, 23.83], [0.8, 7.01, 23.78], [1.32, 4.63, 24.41], [0.56, 2.15, 24.33], [3.16, 2.62, 25.15], [0.76, 0.72, 25.24], [2.22, 0.23, 25.61], [3.77, 4.41, 39.1], [1.33, 0.68, 39.1], [1.33, 5.11, 38.52], [3.77, -0.01, 38.51], [0.1, 2.55, 37.61], [2.55, 2.55, 37.61], [1.33, 6.89, 36.75], [3.77, 5.3, 36.74], [3.77, 0.78, 35.94], [1.33, 4.31, 35.94], [1.33, 1.66, 35.09], [3.77, 3.43, 35.08], [0.1, 6.09, 34.23], [2.55, 6.09, 34.23], [1.32, 3.43, 33.37], [3.77, 1.66, 33.37], [3.77, 4.32, 32.51], [1.32, 0.77, 32.51], [1.33, 5.21, 31.65], [3.76, 6.97, 31.67], [0.11, 2.54, 30.82], [2.55, 2.55, 30.81], [1.28, 7.03, 29.96], [3.76, 5.15, 29.96], [3.72, 0.78, 29.18], [1.35, 4.27, 29.1], [1.25, 1.8, 28.15], [3.79, 3.43, 28.13], [0.08, 6.04, 27.61], [2.45, 6.11, 27.52], [1.78, 3.67, 26.5], [3.76, 1.26, 26.68]], "largest_force_eV_per_A": 0.083}, "notes_on_the_results": {"warnings": ["The crystals have begun to react or mix, and the values include that. These atoms have lost at least half of their shortest bonds to their own crystal, and are bonded to the other: 1 O of P₂O₅ (from P to Mo)."]}, "run_times": ["structure search with the learned potential PET-MAD and D3 (88 atoms): 352 s on 16 vCPUs (Intel Xeon).", "r²SCAN+rVV10 potentials and edges of a bulk crystal in our DFT code (28 atoms): 7 s on 16 vCPUs (AMD EPYC).", "HSE06 band edges of a bulk crystal in our DFT code (28 atoms): 6 s on 60 vCPUs (AMD EPYC).", "r²SCAN+rVV10 relaxation of a slab in our DFT code, 7 runs (32 to 88 atoms): 55 to 640 s each on 16 vCPUs (Intel Xeon).", "r²SCAN+rVV10 single point of a slab in our DFT code, 7 runs (32 to 88 atoms): 70 to 377 s each on 16 vCPUs (Intel Xeon)."]}